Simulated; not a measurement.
{"formula": "Ra2PtScO6", "space_group": "Fm-3m", "property": "Bader charges", "method": {"name": "r²SCAN, with Bader's analysis of the density", "program": "our DFT code", "known_error": "In our tests on over 100 crystals, our DFT code's and VASP's mean charges of an element differed by 0.01 e in the median, and by about 0.3 e at most, in perchlorates, where our DFT code's match a calculation with all the electrons."}, "notes": ["A Bader charge is not an oxidation state: in a salt it's usually smaller, and in an alloy it also counts how the atoms share the space.", "Our own script averages the atoms' charges, and gives any maximum of the density on a bond between two like atoms of a non-metal or metalloid to those atoms.", "Electrons between the atoms, as in an electride, count as an atom's unless the density has a maximum there.", "The values leave out spin–orbit coupling.", "The remaining notes are on the crystal's structure and ground state.", "Nearly all the compounds of Ra from which the hull is built are copies of like elements' compounds, so a missing competing phase is likelier than usual.", "Without a U, r²SCAN can turn an insulating oxide or halide with moments into a metal.", "r²SCAN can give a metal moments that are too large, or that the real one lacks, and can choose the wrong order."], "caution": "The crystal's structure or ground state is in some doubt; see the notes after the results.", "structure": {"cell": {"a": 8.26}, "sites": [["Ra", "8c", 0.25, 0.25, 0.25], ["Pt", "4a", 0, 0, 0], ["Sc", "4b", 0.5, 0.5, 0.5], ["O", "24e", 0.2433, 0, 0]], "relaxed_in": "r²SCAN", "starting_structure": "a guess, made by putting other elements into another crystal's structure, with its cell estimated from like compounds, by learned potentials and a fit to DFT's volumes"}, "values": {"mean_charges_e": {"Ra": 1.62, "Pt": 1.76, "Sc": 2.08, "O": -1.18}, "mean_basin_volumes_Å3": {"Ra": 23.5, "Pt": 11.7, "Sc": 8.4, "O": 12.3}}, "ground_state": {"method": "r²SCAN", "program": "our DFT code", "energy_above_hull_meV_per_atom": 0, "magnetic_order": "ferromagnetic"}, "notes_on_the_results": {"notes": ["The remaining notes are on the crystal's structure and ground state.", "The Pt ions lie on a symmetry axis and, by a rough count from the net moment, may have their d level partly filled. Uniform strains that split it led to no clearly lower state, but no run started from a Jahn–Teller distortion that alternates from ion to ion. So r²SCAN could have missed a gap that needs such a distortion, or an order of the orbitals or charges.", "Spin–orbit coupling takes the ground state's largest spin moment from 0.30 to 0.16 μB."]}, "run_times": {"this_property": ["Our DFT code, r²SCAN single point with Bader charges (10 atoms, 1,024 k-points, spin-polarised): 47 s on 4 vCPUs (Intel Xeon)."]}}